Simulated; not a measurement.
{"formula": "CaLa2Cu3", "space_group": "P4/mmm", "property": "Bader charges", "method": {"name": "r²SCAN, with Bader's analysis of the density", "program": "our DFT code", "known_error": "In our tests on over 100 crystals, our DFT code's and VASP's mean charges of an element differed by 0.01 e in the median, and by about 0.3 e at most, in perchlorates, where our DFT code's match a calculation with all the electrons."}, "notes": ["Sites are numbered by element in the order of the structure's list, and are given only where an element's atoms differ by 0.05 e or more.", "A Bader charge is not an oxidation state: in a salt it's usually smaller, and in an alloy it also counts how the atoms share the space.", "Our own script averages the atoms' charges, and gives any maximum of the density on a bond between two like atoms of a non-metal or metalloid to those atoms.", "Electrons between the atoms, as in an electride, count as an atom's unless the density has a maximum there."], "values": {"mean_charges_e": {"Ca": 1.3, "La": 1.19, "Cu": -1.23}, "charges_of_unlike_sites_e": {"Cu1": -1.15, "Cu2": -1.27}, "mean_basin_volumes_Å3": {"Ca": 15.4, "La": 23.8, "Cu": 26.2}}, "structure": {"cell": {"a": 3.604, "c": 10.907}, "sites": [["Ca", "1a", 0, 0, 0], ["La", "2g", 0, 0, 0.3297], ["Cu", "1d", 0.5, 0.5, 0.5], ["Cu", "2h", 0.5, 0.5, 0.1701]], "relaxed_in": "r²SCAN", "starting_structure": "a guess, made by putting other elements into a known structure and scaling its cell"}, "ground_state": {"method": "r²SCAN", "program": "our DFT code", "energy_above_hull_meV_per_atom": 73, "magnetic_order": "none"}, "run_times": {"this_property": ["Our DFT code, r²SCAN single point with Bader charges (6 atoms, 588 k-points): 17 s on 4 vCPUs (AMD EPYC)."]}}